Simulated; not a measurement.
{"formula": "W2Mo9", "space_group": "C2/m", "property": "Bader charges", "method": {"name": "r²SCAN, with Bader's analysis of the density", "program": "our DFT code", "known_error": "In our tests on over 100 crystals, our DFT code's and VASP's mean charges of an element differed by 0.01 e in the median, and by about 0.3 e at most, in perchlorates, where our DFT code's match a calculation with all the electrons."}, "notes": ["Sites are numbered by element in the order of the structure's list, and are given only where an element's atoms differ by 0.05 e or more.", "A Bader charge is not an oxidation state: in a salt it's usually smaller, and in an alloy it also counts how the atoms share the space.", "Our own script averages the atoms' charges, and gives any maximum of the density on a bond between two like atoms of a non-metal or metalloid to those atoms.", "Electrons between the atoms, as in an electride, count as an atom's unless the density has a maximum there.", "The values leave out spin–orbit coupling."], "values": {"mean_charges_e": {"W": -0.12, "Mo": 0.03}, "charges_of_unlike_sites_e": {"Mo1": 0.0, "Mo2": 0.04, "Mo3": 0.02, "Mo4": 0.05, "Mo5": 0.02}, "mean_basin_volumes_Å3": {"W": 16.7, "Mo": 15.5}}, "structure": {"cell": {"a": 9.974, "b": 3.155, "c": 11.366, "beta": 105.26}, "sites": [["W", "4i", 0.091, 0, 0.6365], ["Mo", "2a", 0, 0, 0], ["Mo", "4i", 0.1816, 0, 0.2725], ["Mo", "4i", 0.273, 0, 0.9093], ["Mo", "4i", 0.3637, 0, 0.5457], ["Mo", "4i", 0.4543, 0, 0.1816]], "relaxed_in": "r²SCAN", "starting_structure": "a guess, made by putting other elements into another crystal's structure, and relaxing or resizing it with learned potentials"}, "ground_state": {"method": "r²SCAN", "program": "our DFT code", "energy_above_hull_meV_per_atom": 2, "magnetic_order": "none"}, "run_times": {"this_property": ["Our DFT code, r²SCAN single point with Bader charges (11 atoms, 540 k-points): 21 s on 16 vCPUs (AMD EPYC)."]}}